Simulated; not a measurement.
{"formula": "RaPdCl5", "space_group": "Immm", "property": "a calculation that gave no result", "of": {"calculation": "a fit to the energies of spin orders", "settings": {"transition": "Néel"}}, "method": {"name": "a fit to the energies of spin orders, for the crystal as relaxed in r²SCAN+rVV10", "program": "The DFT code for the ground state"}, "notes": ["The remaining notes are on the crystal's structure and ground state.", "Nearly all the compounds of Ra from which the hull is built are copies of like elements' compounds, so a missing competing phase is likelier than usual.", "r²SCAN+rVV10 can choose the wrong magnetic order, or give one to a crystal that really has none."], "caution": "The crystal's structure or ground state is in some doubt; see the notes after the results.", "structure": {"cell": {"a": 5.065, "b": 6.687, "c": 10.776}, "sites": [["Ra", "2a", 0, 0, 0], ["Pd", "2c", 0.5, 0.5, 0], ["Cl", "2d", 0.5, 0, 0.5], ["Cl", "8l", 0, 0.2509, 0.3516]], "relaxed_in": "r²SCAN+rVV10", "starting_structure": "a guess, made by putting other elements into another crystal's structure, with its cell estimated from like compounds, by learned potentials and a fit to DFT's volumes"}, "ground_state": {"method": "r²SCAN+rVV10", "program": "dft", "energy_above_hull_meV_per_atom": 0, "magnetic_order": "antiferromagnetic"}, "notes_on_the_results": {"notes": ["The calculation in r²SCAN+rVV10 gave no ordering temperature. The couplings were to be fitted to the energies of collinear orders. 14 runs were made, in cells of up to 28 atoms, of which 8 are left out, for moments that changed their sizes or directions. The k-meshes have 30 to 64 points. That leaves too few to fix the couplings, so there are no values. Spins that turn over or change size with their order don't follow a Heisenberg model.", "The remaining notes are on the crystal's structure and ground state.", "In r²SCAN+rVV10, a gap as narrow as this crystal's is often half the real one, or less."]}, "run_times": {"this_calculation": ["r²SCAN+rVV10 single point, 20 runs (spin-polarised): from 26 s (14 atoms, 64 k-points) to 2.8 min (28 atoms, 30 k-points) on 16 vCPUs (Intel Xeon), summing to 27 min.", "r²SCAN+rVV10 single point, 2 runs (14 atoms, 48 k-points, spin-polarised): 88 s to 2.0 min each on 4 vCPUs (Intel Xeon).", "Together these used 7.5 vCPU-hours."]}}